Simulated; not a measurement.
{"formula": "RaLa2MnS5", "space_group": "I4/mcm", "property": "effective masses", "method": {"name": "r²SCAN+rVV10 without spin–orbit coupling or phonons, as the bare bands' conductivity masses, averaged over each edge's carriers at 300 K", "program": "The DFT code and BoltzTraP2 26.3.1", "known_error": "We have no test on magnets, whose masses depend strongly on the functional."}, "notes": ["A carrier's mass is the harmonic mean over directions.", "The distance to the next band is the least at one k-point, among the states within 0.1 eV of the edge.", "Spin–orbit coupling on its heavy atoms can change the masses markedly.", "Spin–orbit coupling splits a degenerate valence top, and can make the holes' density-of-states mass lighter.", "The moments are held in their order, which a real crystal may have lost at 300 K. Another order, even of nearly the same energy, can halve or double a heavy mass.", "Coordinates of k are in the reciprocal axes of the conventional cell.", "The remaining notes are on the crystal's structure and ground state.", "Nearly all the compounds of Ra from which the hull is built are copies of like elements' compounds, so a missing competing phase is likelier than usual.", "Without a U, the gap in r²SCAN+rVV10 of a compound with moments on an open d shell can be several times too narrow.", "r²SCAN+rVV10 can choose the wrong magnetic order, or give one to a crystal that really has none."], "values": {"electron_mass_mₑ": 0.6, "electron_masses_by_direction_mₑ": {"in the ab plane": 0.49, "along c": 1.1}, "electron_density_of_states_mass_mₑ": 0.61, "effective_density_of_conduction_states_at_300_K_per_cm3": 1.2e+19, "conduction_bottom_at": "zone-boundary point k = (0, 0, 1)", "distance_to_the_next_conduction_band_of_its_spin_eV": 0.35, "hole_mass_mₑ": 2.4, "hole_masses_by_direction_mₑ": {"in the ab plane": 3.2, "along c": 1.6}, "hole_density_of_states_mass_mₑ": 5.9, "effective_density_of_valence_states_at_300_K_per_cm3": 3.6e+20, "valence_top_at": "Γ", "distance_to_the_next_valence_band_of_its_spin_eV": 0.0}, "structure": {"cell": {"a": 8.026, "c": 13.847}, "sites": [["Ra", "4a", 0, 0, 0.25], ["La", "8h", 0.1625, 0.6625, 0], ["Mn", "4b", 0, 0.5, 0.25], ["S", "4c", 0, 0, 0], ["S", "16l", 0.15, 0.65, 0.3658]], "relaxed_in": "r²SCAN+rVV10", "starting_structure": "a guess, made by putting other elements into another crystal's structure, with its cell estimated from like compounds, by learned potentials and a fit to DFT's volumes"}, "ground_state": {"method": "r²SCAN+rVV10", "program": "dft", "energy_above_hull_meV_per_atom": 0, "magnetic_order": "antiferromagnetic"}, "notes_on_the_results": {"notes": ["Two bands of one spin meet at the valence top, to within 5 meV."]}, "run_times": {"this_property": ["r²SCAN+rVV10 single point with band energies, 7 runs (18 atoms, 5×5×5 k-mesh, spin-polarised): from 49 s (bands at 1 k-point) to 5.5 min (bands at 320 k-points) on 16 vCPUs, summing to 18 min.", "BoltzTraP2, band interpolation and Boltzmann transport (18 atoms, 10 bands, 387 irreducible k-points): 12 s on 4 vCPUs (AMD EPYC).", "Together these used 4.9 vCPU-hours."]}}